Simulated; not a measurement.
{"material": "P6₃/mmc InGaO₃(0001) on Fdd2 Sr₃P₄(100)", "family": "junctions of semiconductors and insulators", "design": {"substrate": "Sr3P4", "film": "InGaO3", "fit": 1}, "method": "One abrupt interface between two stoichiometric slabs in vacuum, at 0 K, with the film strained to the substrate. Indices are on the axes of each space group's standard setting. Each crystal was relaxed beforehand in r²SCAN+rVV10 in VASP. The learned potential PET-MAD ranked its faces and endings, and with D3 chose the arrangement, and but for magnetic metals and some other magnets set the film's thinning and inner displacements and each slab's far face, which DFT holds as they are. r²SCAN+rVV10 in our DFT code (PAW, 480 eV, dipole correction) relaxed up to 6 Å on each side of the interface, and the same atoms of each slab alone, for up to three pairs of endings. The values are those of the pair with the highest work of separation less the cost of its two cuts, which is the potential's less what the bare slabs gain in DFT. That pair's bare substrate is then looked up in a table, made once beforehand, of the slabs that this library's calculations relaxed for the same cut of that face. The lowest in the same cell and on the same k-mesh is taken, unless one on another mesh, or in a smaller cell that tiles this one, is clearly lower. Any with more paired anions is passed over. The table's slab is run as it stands, in this cell and on this k-mesh, and here it's 0.42 J/m² lower than the search's own. So the work of separation, the substrate's bare levels and the dipole are that slab's. The bare film is the search's own, and may not be its lowest. The field that carries the joined cell's band edges to the interface is still fitted with the search's own slab. Band edges are those of the unstrained bulk crystals in HSE06, plus any spin–orbit shift, lined up by the atoms' potentials in each slab's middle, and followed to the interface along any field there. The spin–orbit shifts of Sr₃P₄ and InGaO₃ are from r²SCAN in VASP.", "check_against_measurements": {"summary": "The valence offsets were compared with published measurements on 103 pairs, whatever face was measured, and the conduction offsets on 40, many of them derived from measured gaps. They were 0.91 and 0.93 eV off (root mean square). Half of the valence offsets were within 0.38 eV, but 19 missed by over 1 eV, and the worst by 3.9 eV. Sorted afterwards, those with a face that is said to be made neutral by a partly filled plane, or with a warning of a field, did no better than predicting no change, and those with a gap of over 6 eV were about 1.2 eV off. The work and the dipole are unchecked. About a fifth of the library was added after this comparison: most of its magnets, ordered alloys and semimetals, every crystal of over 24 atoms, and those with Pr, Nd or a noble gas.", "properties": {"valence offset": {"bar": "missed, with a mean error in a change of 0.92 eV, against a bar of 0.35 and 1.76 for predicting no change", "least_change_taken_as_resolved": "0.95 eV"}, "conduction offset": {"bar": "missed, with a mean error in a change of 0.70 eV, against a bar of 0.35 and 1.42 for predicting no change", "least_change_taken_as_resolved": "0.95 eV"}}}, "known_limit": "Our DFT code often warns that a k-mesh, which is shifted off Γ, lacks the crystal's symmetry. For 107 bulk crystals with that warning, the HSE06 gaps were within 0.1 eV of VASP's. Its effect on the slabs is untested.", "warnings": ["Nothing tests how far the two crystals would react in time, or whether this interface could be grown. Other faces, endings or oxygen contents can give very different values."], "caution": "Some of these results are doubtful; see the notes after them.", "substrate": {"formula": "Sr3P4", "space_group": "Fdd2", "lattice_lengths_A": [14.271, 17.356, 5.837], "face": "(100)", "cells_in_the_ending": 1, "outer_planes_before_relaxing": "P, P at 1.1 Å, Sr₃ at 2.3 Å (the cut goes through a plane of P₂, and leaves it partly filled, with P)", "on_the_relaxed_bare_face": "each element's outermost atom lies at a depth of 0.0 Å for P and 0.8 Å for Sr", "hse06_gap_eV": 1.5, "r2scan_rvv10_gap_without_spin_orbit_coupling_eV": 1.08, "spin_orbit_coupling_included": true, "bare_ionisation_energy_eV": 3.96, "bare_electron_affinity_eV": 2.46}, "film": {"formula": "InGaO3", "space_group": "P6_3/mmc", "lattice_lengths_A": [3.322, 3.322, 12.027], "face": "(0001)", "cells_in_the_ending": 2, "outer_planes_before_relaxing": "GaO, O₂ at 2.0 Å", "on_the_relaxed_bare_face": "each element's outermost atom lies at a depth of 0.0 Å for O, 0.7 Å for Ga and 3.4 Å for In", "note": "The lattice lengths are the unstrained crystal's, and the bare levels the strained film's.", "hse06_gap_eV": 3.29, "r2scan_rvv10_gap_without_spin_orbit_coupling_eV": 2.19, "spin_orbit_coupling_included": true, "bare_ionisation_energy_eV": 9.43, "bare_electron_affinity_eV": 6.15}, "fit": "10 cells of InGaO₃(0001) on 2 of Sr₃P₄(100), with [41-50] along [011], in 101.3 Å² and 248 atoms; the film is strained by +4.5% and +1.5% in the plane and −2.6% along its normal", "values": {"valence_offset_eV": -3.05, "conduction_offset_eV": -1.26, "work_of_separation_J_per_m2": 1.45, "shortest_distance_across_A": 2.26, "interface_dipole_eV": 2.43, "alignment": "staggered (type II), with the lower conduction edge in InGaO₃ and the higher valence edge in Sr₃P₄"}, "standard_errors": {"valence_offset_eV": 0.1, "conduction_offset_eV": 0.1, "interface_dipole_eV": 0.1}, "definitions": {"valence_offset_eV": "The film's valence edge less the substrate's.", "conduction_offset_eV": "The film's conduction edge less the substrate's.", "work_of_separation_J_per_m2": "The energy to part the interface into two relaxed slabs, with the film still strained.", "shortest_distance_across_A": "The shortest distance between an atom of the substrate and one of the film.", "interface_dipole_eV": "How far joining raises the film's levels against the substrate's, from where a common vacuum level puts them.", "standard_errors": "Rough allowances for tied endings, a field in a slab, charge in r²SCAN's bands or a semimetal's gap on the k-mesh. They aren't statistical, and leave out the method's own error."}, "search": ["the learned potential PET-MAD, with D3's dispersion, relaxed 32 placings, and has a work of separation of 1.93 J/m² for this one, against its own bare slabs", "Sr₃P₄ ends, before relaxing and in one cell of its face, in P, P at 1.1 Å, Sr₃ at 2.3 Å (the cut goes through a plane of P₂, and leaves it partly filled, with P)", "InGaO₃(0001) is made neutral by a partly filled outer plane, and ends, before relaxing and in 2 cells of its face, in GaO, O₂ at 2.0 Å"], "other_endings": [], "bonding": "shortest distance across 2.26 Å (Ga–P, the film's atom first); contacts within 1.17 times their covalent radii and 0.7 Å of both atoms' shortest: Ga–P 3.0 per nm² at 2.26–2.38 Å, O–Sr 9.9 per nm² at 2.36–2.92 Å, In–P 1.0 per nm² at 2.80 Å", "structure": {"cell_A": [[-2.919, 8.678, 0.0], [-11.674, 0.0, 0.0], [0.0, 0.0, 57.6]], "symbols": "P P Sr Sr Sr P P P P Sr Sr Sr P P P P Sr Sr Sr P P P P Sr Sr Sr P P P P Sr Sr Sr P P P P Sr Sr Sr P P P P Sr Sr Sr P P P P Sr Sr Sr P P P P Sr Sr Sr P P P P Sr Sr Sr P P P P Sr Sr Sr P P P P Sr Sr Sr P P P P Sr Sr Sr P P P P Sr Sr Sr P P Ga O O O In In O O Ga O Ga O O O In In O O Ga O Ga O O O In In O O O Ga Ga O O O In In O O Ga O Ga O O O In In O O Ga O Ga O O O In In O O O Ga Ga O O O In In O O Ga O Ga O O O In In O O Ga O Ga O O O In In O O O Ga Ga O O O In In O O Ga O Ga O O O In In O O Ga O Ga O O O In In O O O Ga Ga O O O In In O O Ga O Ga O O O In In O O Ga O Ga O O O In In O O O Ga", "substrate_atoms": 98, "positions_from_the_learned_potential_A": [[-3.23, 7.12, 6.72], [-6.33, 0.24, 7.86], [-12.05, 2.86, 8.94], [-6.32, 8.12, 7.99], [-3.22, 6.0, 9.34], [-11.49, 0.19, 10.1], [-11.88, 5.67, 10.09], [-3.96, 1.6, 10.52], [-1.54, 4.36, 11.29], [-1.46, 1.4, 12.34], [-10.26, 4.29, 12.4], [-13.07, 7.36, 12.41], [-1.47, 4.32, 13.52], [-10.27, 7.34, 13.68], [-11.73, 3.0, 14.63], [-11.68, 8.66, 14.79], [-2.91, 2.92, 15.91], [-0.02, 0.0, 15.94], [-11.67, 5.76, 15.97], [-2.93, 0.02, 17.09], [-2.97, 5.68, 17.25], [-1.51, 1.34, 18.2], [-10.22, 4.36, 18.35], [-4.37, 1.42, 19.47], [-1.48, 4.34, 19.51], [-10.21, 7.26, 19.54], [-10.22, 4.32, 20.66], [-13.19, 7.34, 20.81], [-2.97, 3.0, 21.77], [-8.76, 8.66, 21.92], [-11.67, 2.92, 23.04], [-2.94, 0.0, 23.07], [-2.91, 5.76, 23.11], [-0.01, 0.02, 24.22], [-11.73, 5.68, 24.38], [-4.43, 1.34, 25.33], [-1.47, 4.36, 25.49], [-1.45, 1.36, 26.65], [-10.22, 4.38, 26.58], [-13.09, 7.27, 26.71], [-13.12, 4.36, 27.76], [-10.02, 7.26, 28.09], [-11.76, 2.98, 28.75], [-11.64, 8.41, 29.11], [-2.76, 3.31, 30.34], [-2.88, 7.74, 30.56], [-11.3, 5.55, 30.36], [-5.72, 8.57, 31.19], [-1.21, 1.19, 32.04], [-9.07, 7.12, 6.72], [-0.49, 0.24, 7.86], [-6.22, 2.86, 8.94], [-12.16, 8.12, 7.99], [-9.05, 6.0, 9.34], [-5.65, 0.19, 10.1], [-6.04, 5.67, 10.09], [-9.79, 1.6, 10.52], [-7.37, 4.36, 11.29], [-7.29, 1.4, 12.34], [-4.42, 4.29, 12.4], [-7.23, 7.36, 12.41], [-7.31, 4.32, 13.52], [-4.43, 7.34, 13.68], [-5.89, 3.0, 14.63], [-5.85, 8.66, 14.79], [-8.75, 2.92, 15.91], [-5.86, 0.0, 15.94], [-5.83, 5.76, 15.97], [-8.76, 0.02, 17.09], [-8.81, 5.68, 17.25], [-7.35, 1.34, 18.2], [-4.39, 4.36, 18.35], [-10.21, 1.42, 19.47], [-7.32, 4.34, 19.51], [-4.37, 7.26, 19.54], [-4.39, 4.32, 20.66], [-7.35, 7.34, 20.81], [-8.81, 3.0, 21.77], [-2.93, 8.66, 21.92], [-5.83, 2.92, 23.04], [-8.78, 0.0, 23.07], [-8.75, 5.76, 23.11], [-5.85, 0.02, 24.22], [-5.89, 5.68, 24.38], [-10.27, 1.34, 25.33], [-7.31, 4.36, 25.49], [-7.25, 1.36, 26.62], [-4.39, 4.35, 26.66], [-7.23, 7.24, 26.74], [-7.35, 4.31, 27.81], [-4.29, 7.19, 27.92], [-5.92, 3.02, 28.85], [-5.75, 8.47, 29.01], [-9.04, 2.65, 29.82], [-5.7, 0.35, 30.28], [-5.83, 5.56, 30.75], [-11.59, 8.34, 31.37], [-7.79, 1.48, 32.11], [-11.1, 3.77, 50.22], [-12.59, 4.59, 50.88], [-2.16, 2.34, 48.28], [-10.95, 4.01, 48.42], [-1.17, 0.64, 47.37], [-12.88, 4.01, 47.26], [-3.13, 4.08, 46.29], [-11.92, 5.76, 46.36], [-3.12, 4.05, 44.4], [-1.16, 0.58, 44.4], [-11.87, 5.78, 44.4], [-12.83, 4.05, 44.4], [-3.14, 4.05, 42.47], [-11.9, 5.79, 42.47], [-1.19, 0.58, 41.47], [-12.86, 4.05, 41.47], [-2.16, 2.31, 40.47], [-10.91, 4.05, 40.47], [-2.18, 2.31, 38.55], [-1.22, 0.58, 38.54], [-10.94, 4.05, 38.55], [-12.9, 4.05, 38.54], [-2.14, 2.4, 36.62], [-10.82, 4.02, 36.65], [-1.27, 0.71, 35.64], [-12.8, 4.1, 35.83], [-2.87, 3.85, 34.23], [-11.72, 5.51, 34.48], [-3.57, 5.57, 31.4], [-11.51, 4.09, 33.21], [-2.34, 5.51, 50.22], [-3.83, 6.32, 50.88], [-5.08, 4.08, 48.28], [-2.19, 5.74, 48.42], [-4.09, 2.37, 47.37], [-4.13, 5.75, 47.26], [-6.05, 5.82, 46.29], [-3.16, 7.49, 46.36], [-6.04, 5.78, 44.4], [-4.08, 2.31, 44.4], [-3.12, 7.52, 44.4], [-4.08, 5.79, 44.4], [-6.06, 5.79, 42.47], [-3.14, 7.52, 42.47], [-4.11, 2.31, 41.47], [-4.11, 5.78, 41.47], [-5.08, 4.05, 40.47], [-2.16, 5.78, 40.47], [-5.1, 4.05, 38.55], [-4.14, 2.31, 38.54], [-2.18, 5.78, 38.55], [-4.14, 5.78, 38.54], [-4.96, 4.08, 36.63], [-2.17, 5.79, 36.58], [-4.2, 2.26, 35.96], [-4.16, 5.87, 35.68], [-6.01, 5.79, 34.7], [-2.83, 6.76, 34.17], [-4.29, 2.54, 32.1], [-2.66, 5.33, 32.98], [-5.26, 7.24, 50.22], [-6.75, 8.06, 50.88], [-7.99, 5.82, 48.28], [-5.11, 7.48, 48.42], [-7.01, 4.11, 47.37], [-7.05, 7.48, 47.26], [-8.97, 7.56, 46.29], [-3.16, 0.55, 46.36], [-8.96, 7.52, 44.4], [-7.0, 4.05, 44.4], [-3.12, 0.58, 44.4], [-7.0, 7.52, 44.4], [-8.98, 7.52, 42.47], [-3.14, 0.58, 42.47], [-7.03, 4.05, 41.47], [-7.03, 7.52, 41.47], [-7.99, 5.78, 40.47], [-5.08, 7.52, 40.47], [-8.02, 5.78, 38.55], [-7.06, 4.05, 38.54], [-5.1, 7.52, 38.55], [-7.06, 7.52, 38.54], [-8.0, 5.75, 36.63], [-5.06, 7.64, 36.53], [-6.98, 4.1, 35.69], [-7.08, 7.46, 35.54], [-8.97, 7.51, 34.62], [-3.17, 0.89, 34.63], [-6.92, 4.19, 32.38], [-2.84, 2.16, 33.26], [-5.26, 0.3, 50.22], [-6.75, 1.12, 50.88], [-10.91, 7.55, 48.28], [-5.11, 0.54, 48.42], [-9.93, 5.85, 47.37], [-7.05, 0.54, 47.26], [-8.97, 0.61, 46.29], [-6.08, 2.28, 46.36], [-8.96, 0.58, 44.4], [-9.91, 5.79, 44.4], [-6.04, 2.31, 44.4], [-7.0, 0.58, 44.4], [-8.98, 0.58, 42.47], [-6.06, 2.31, 42.47], [-9.95, 5.78, 41.47], [-7.03, 0.58, 41.47], [-10.91, 7.52, 40.47], [-5.08, 0.58, 40.47], [-10.94, 7.52, 38.55], [-9.98, 5.78, 38.54], [-5.1, 0.58, 38.55], [-7.06, 0.58, 38.54], [-10.99, 7.42, 36.59], [-5.11, 0.5, 36.63], [-9.9, 5.82, 35.64], [-7.08, 0.49, 35.56], [-9.03, 0.54, 34.7], [-5.95, 2.41, 34.67], [-10.1, 4.13, 31.94], [-5.93, 2.65, 32.83], [-8.18, 2.04, 50.22], [-9.67, 2.85, 50.88], [-10.91, 0.61, 48.28], [-8.03, 2.27, 48.42], [-12.85, 7.58, 47.37], [-9.96, 2.28, 47.26], [-11.89, 2.35, 46.29], [-9.0, 4.02, 46.36], [-11.87, 2.31, 44.4], [-12.83, 7.52, 44.4], [-8.96, 4.05, 44.4], [-9.91, 2.31, 44.4], [-11.9, 2.31, 42.47], [-8.98, 4.05, 42.47], [-12.86, 7.52, 41.47], [-9.95, 2.31, 41.47], [-10.91, 0.58, 40.47], [-7.99, 2.31, 40.47], [-10.94, 0.58, 38.55], [-12.9, 7.52, 38.54], [-8.02, 2.31, 38.55], [-9.98, 2.31, 38.54], [-11.06, 0.52, 36.49], [-7.92, 2.32, 36.61], [-12.85, 7.48, 35.45], [-9.89, 2.25, 35.68], [-11.73, 2.68, 34.45], [-8.93, 3.98, 34.59], [-12.86, 4.62, 32.04], [-8.59, 3.55, 32.84]], "relaxed_positions_A": [[-3.23, 7.12, 6.72], [-6.33, 0.24, 7.86], [-12.05, 2.86, 8.94], [-6.32, 8.12, 7.99], [-3.22, 6.0, 9.34], [-11.49, 0.19, 10.1], [-11.88, 5.67, 10.09], [-3.96, 1.6, 10.52], [-1.54, 4.36, 11.29], [-1.46, 1.4, 12.34], [-10.26, 4.29, 12.4], [-13.07, 7.36, 12.41], [-1.47, 4.32, 13.52], [-10.27, 7.34, 13.68], [-11.73, 3.0, 14.63], [-11.68, 8.66, 14.79], [-2.91, 2.92, 15.91], [-0.02, 0.0, 15.94], [-11.67, 5.76, 15.97], [-2.93, 0.02, 17.09], [-2.97, 5.68, 17.25], [-1.51, 1.34, 18.2], [-10.22, 4.36, 18.35], [-4.37, 1.42, 19.47], [-1.48, 4.34, 19.51], [-10.21, 7.26, 19.54], [-10.22, 4.32, 20.66], [-13.19, 7.34, 20.81], [-2.97, 3.0, 21.77], [-8.76, 8.66, 21.92], [-11.67, 2.92, 23.04], [-2.94, 0.0, 23.07], [-2.91, 5.76, 23.11], [-0.01, 0.02, 24.22], [-11.73, 5.68, 24.38], [-4.43, 1.34, 25.33], [-1.47, 4.36, 25.49], [-1.42, 1.37, 26.71], [-10.2, 4.39, 26.58], [-13.1, 7.27, 26.7], [-13.09, 4.35, 27.77], [-9.96, 7.3, 28.14], [-11.67, 2.99, 28.77], [-11.64, 8.44, 29.06], [-2.72, 3.22, 30.3], [-2.89, 7.73, 30.57], [-11.33, 5.56, 30.27], [-5.71, 8.33, 31.44], [-1.2, 0.96, 32.49], [-9.07, 7.12, 6.72], [-0.49, 0.24, 7.86], [-6.22, 2.86, 8.94], [-12.16, 8.12, 7.99], [-9.05, 6.0, 9.34], [-5.65, 0.19, 10.1], [-6.04, 5.67, 10.09], [-9.79, 1.6, 10.52], [-7.37, 4.36, 11.29], [-7.29, 1.4, 12.34], [-4.42, 4.29, 12.4], [-7.23, 7.36, 12.41], [-7.31, 4.32, 13.52], [-4.43, 7.34, 13.68], [-5.89, 3.0, 14.63], [-5.85, 8.66, 14.79], [-8.75, 2.92, 15.91], [-5.86, 0.0, 15.94], [-5.83, 5.76, 15.97], [-8.76, 0.02, 17.09], [-8.81, 5.68, 17.25], [-7.35, 1.34, 18.2], [-4.39, 4.36, 18.35], [-10.21, 1.42, 19.47], [-7.32, 4.34, 19.51], [-4.37, 7.26, 19.54], [-4.39, 4.32, 20.66], [-7.35, 7.34, 20.81], [-8.81, 3.0, 21.77], [-2.93, 8.66, 21.92], [-5.83, 2.92, 23.04], [-8.78, 0.0, 23.07], [-8.75, 5.76, 23.11], [-5.85, 0.02, 24.22], [-5.89, 5.68, 24.38], [-10.27, 1.34, 25.33], [-7.31, 4.36, 25.49], [-7.24, 1.35, 26.62], [-4.39, 4.36, 26.67], [-7.19, 7.27, 26.79], [-7.32, 4.29, 27.81], [-4.37, 7.26, 28.01], [-5.89, 2.95, 28.85], [-5.69, 8.63, 29.25], [-8.93, 2.66, 29.86], [-5.65, 0.33, 30.42], [-5.83, 5.51, 30.59], [-11.63, 8.36, 31.3], [-7.88, 1.37, 32.34], [-11.15, 3.79, 50.13], [-12.64, 4.61, 50.8], [-2.21, 2.36, 48.2], [-11.0, 4.03, 48.33], [-1.23, 0.66, 47.28], [-12.94, 4.03, 47.17], [-3.19, 4.1, 46.21], [-11.97, 5.77, 46.27], [-3.17, 4.07, 44.31], [-1.21, 0.6, 44.31], [-11.93, 5.8, 44.31], [-12.89, 4.07, 44.31], [-3.2, 4.07, 42.39], [-11.95, 5.8, 42.39], [-1.25, 0.6, 41.39], [-12.92, 4.07, 41.39], [-2.21, 2.33, 40.38], [-10.97, 4.07, 40.38], [-2.24, 2.33, 38.46], [-1.28, 0.6, 38.46], [-10.99, 4.07, 38.46], [-12.95, 4.07, 38.46], [-2.17, 2.35, 36.51], [-10.88, 4.05, 36.59], [-1.29, 0.66, 35.28], [-12.86, 4.08, 35.74], [-2.97, 3.8, 34.16], [-11.78, 5.56, 34.43], [-3.58, 5.48, 31.31], [-11.51, 4.16, 33.14], [-2.4, 5.53, 50.13], [-3.89, 6.34, 50.8], [-5.13, 4.1, 48.2], [-2.25, 5.76, 48.33], [-4.15, 2.39, 47.28], [-4.18, 5.77, 47.17], [-6.1, 5.84, 46.21], [-3.22, 7.51, 46.27], [-6.09, 5.8, 44.31], [-4.13, 2.33, 44.31], [-3.17, 7.54, 44.31], [-4.13, 5.8, 44.31], [-6.12, 5.8, 42.39], [-3.2, 7.54, 42.39], [-4.17, 2.33, 41.39], [-4.17, 5.8, 41.39], [-5.13, 4.07, 40.38], [-2.21, 5.8, 40.38], [-5.15, 4.07, 38.46], [-4.2, 2.33, 38.46], [-2.24, 5.8, 38.46], [-4.2, 5.8, 38.46], [-5.01, 4.12, 36.57], [-2.23, 5.79, 36.52], [-4.26, 2.29, 35.89], [-4.22, 5.9, 35.58], [-6.08, 5.81, 34.63], [-2.86, 6.7, 34.09], [-4.36, 2.45, 31.96], [-2.71, 5.26, 32.9], [-5.32, 7.26, 50.13], [-6.81, 8.08, 50.8], [-8.05, 5.83, 48.2], [-5.17, 7.5, 48.33], [-7.07, 4.13, 47.28], [-7.1, 7.5, 47.17], [-9.02, 7.57, 46.21], [-3.22, 0.57, 46.27], [-9.01, 7.54, 44.31], [-7.05, 4.07, 44.31], [-3.17, 0.6, 44.31], [-7.05, 7.54, 44.31], [-9.04, 7.54, 42.39], [-3.2, 0.6, 42.39], [-7.08, 4.07, 41.39], [-7.08, 7.54, 41.39], [-8.05, 5.8, 40.38], [-5.13, 7.54, 40.38], [-8.07, 5.8, 38.46], [-7.12, 4.07, 38.46], [-5.15, 7.54, 38.46], [-7.12, 7.54, 38.46], [-8.04, 5.8, 36.56], [-5.1, 7.68, 36.44], [-7.03, 4.14, 35.61], [-7.12, 7.53, 35.41], [-9.04, 7.53, 34.54], [-3.44, 0.86, 34.56], [-6.97, 4.21, 32.25], [-3.02, 2.1, 33.2], [-5.32, 0.32, 50.13], [-6.81, 1.14, 50.8], [-10.97, 7.57, 48.2], [-5.17, 0.56, 48.33], [-9.99, 5.86, 47.28], [-7.1, 0.56, 47.17], [-9.02, 0.63, 46.21], [-6.13, 2.3, 46.27], [-9.01, 0.6, 44.31], [-9.97, 5.8, 44.31], [-6.09, 2.33, 44.31], [-7.05, 0.6, 44.31], [-9.04, 0.6, 42.39], [-6.12, 2.33, 42.39], [-10.0, 5.8, 41.39], [-7.08, 0.6, 41.39], [-10.97, 7.54, 40.38], [-5.13, 0.6, 40.38], [-10.99, 7.54, 38.46], [-10.03, 5.8, 38.46], [-5.15, 0.6, 38.46], [-7.12, 0.6, 38.46], [-11.04, 7.45, 36.53], [-5.21, 0.54, 36.57], [-9.94, 5.85, 35.57], [-7.13, 0.52, 35.43], [-9.12, 0.54, 34.67], [-6.0, 2.49, 34.57], [-10.1, 4.19, 31.9], [-6.0, 2.68, 32.71], [-8.24, 2.06, 50.13], [-9.73, 2.87, 50.8], [-10.97, 0.63, 48.2], [-8.08, 2.29, 48.33], [-12.9, 7.6, 47.28], [-10.02, 2.29, 47.17], [-11.94, 2.37, 46.21], [-9.05, 4.04, 46.27], [-11.93, 2.33, 44.31], [-12.89, 7.54, 44.31], [-9.01, 4.07, 44.31], [-9.97, 2.33, 44.31], [-11.95, 2.33, 42.39], [-9.04, 4.07, 42.39], [-12.92, 7.54, 41.39], [-10.0, 2.33, 41.39], [-10.97, 0.6, 40.38], [-8.05, 2.33, 40.38], [-10.99, 0.6, 38.46], [-12.95, 7.54, 38.46], [-8.07, 2.33, 38.46], [-10.03, 2.33, 38.46], [-11.14, 0.55, 36.43], [-7.97, 2.34, 36.53], [-12.91, 7.47, 35.39], [-9.96, 2.26, 35.63], [-11.7, 2.77, 34.37], [-8.97, 4.02, 34.55], [-12.88, 4.6, 32.0], [-8.62, 3.58, 32.8]], "largest_force_eV_per_A": 0.035}, "notes_on_the_results": {"warnings": ["The slab of Sr₃P₄ carries a field, by which its levels are put 0.55 eV higher at the interface than in its middle. The values are less sure for that.", "Alone, the slab of Sr₃P₄ has states deep in its gap, as a face that isn't fully reconstructed does. Its bare levels, the dipole and the work may therefore be far from a real surface's, and so may the line-up where the crystals hardly bond.", "The slab of InGaO₃ carries a field, by which its levels are put 0.39 eV lower at the interface than in its middle. The values are less sure for that.", "Alone, the slab of InGaO₃ has states deep in its gap, as a face that isn't fully reconstructed does. Its bare levels, the dipole and the work may therefore be far from a real surface's, and so may the line-up where the crystals hardly bond.", "The joined cell has rearranged, moving an atom of O in InGaO₃ by 4.1 Å, and another search could end elsewhere.", "The crystals have begun to react or mix, and the values include that. These atoms have lost at least half of their shortest bonds to their own crystal, and are bonded to the other: 1 O of InGaO₃ (from Ga to Sr).", "Alone, the slab of Sr₃P₄ has rearranged, moving an atom of P by 2.5 Å. Its bare levels are that slab's, and the work is measured against it.", "Alone, the slab of InGaO₃ has rearranged, moving an atom of O by 3.4 Å. Its bare levels are that slab's, and the work is measured against it.", "The method joins the film to the table's slab again only where under 0.5 J/m² of work is left, so this joined cell is the search's own, and may not be the lowest. A lower one would have a higher work, and could have another line-up and dipole.", "The comparison with measurements had each search's own bare slabs and joined cell, so it doesn't test a work that is found this way."]}, "run_times": ["structure search with the learned potential PET-MAD and D3 (248 atoms): 720 s on 16 vCPUs (Intel Xeon).", "r²SCAN+rVV10 potentials and edges of a bulk crystal in our DFT code, 2 runs (10 to 14 atoms): 6 to 8 s each on 16 vCPUs (AMD EPYC).", "HSE06 band edges of a bulk crystal in our DFT code, 2 runs (10 to 14 atoms): 8 to 17 s each on 16 vCPUs (AMD EPYC).", "r²SCAN+rVV10 relaxation of a slab in our DFT code, 3 runs (98 to 248 atoms): 388 to 1,121 s each on 16 vCPUs (Intel Xeon).", "r²SCAN+rVV10 single point of a slab in our DFT code (248 atoms): 287 s on 60 vCPUs (Intel Xeon).", "r²SCAN+rVV10 single point of a slab in our DFT code, 2 runs (98 to 150 atoms): 120 to 159 s each on 16 vCPUs (Intel Xeon).", "r²SCAN+rVV10 single point of the table's slab in our DFT code (98 atoms): 79 s on 16 vCPUs (Intel Xeon).", "HSE06 band edges of Sr₃P₄, at listed points and over the zone, in our DFT code (14 atoms): 28 s on 16 vCPUs (AMD EPYC).", "HSE06 band edges of InGaO₃, at listed points and over the zone, in our DFT code (10 atoms): 13 s on 16 vCPUs (AMD EPYC)."]}